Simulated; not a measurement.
{"formula": "MnGa5", "space_group": "I4/mcm", "property": "plasma frequency and Fermi velocity", "method": {"name": "r²SCAN", "program": "The DFT code and BoltzTraP2 26.3.1", "known_error": "In our tests on 28 metals, its plasma frequencies missed the measured ones by 13% in the median and were mostly too high, most of all in the magnets Fe and FeSn, at 1.7 and 2.6 times the measured."}, "notes": ["BoltzTraP2 interpolated the bands from 6174 irreducible k-points. The sums over the Fermi surface are at 300 K, without spin–orbit coupling. The plasma frequency is Drude's, unscreened. All electrons are taken to have one mean free path λ, which isn't calculated. Correlations that make electrons heavier are left out.", "These are the figures of the magnetic order that is given, and can change much with that order.", "The remaining notes are on the crystal's structure and ground state.", "r²SCAN can give a metal moments that are too large, or that the real one lacks, and can choose the wrong order."], "structure": {"cell": {"a": 6.44, "c": 9.763}, "sites": [["Mn", "4a", 0, 0, 0.25], ["Ga", "4c", 0, 0, 0], ["Ga", "16l", 0.1541, 0.6541, 0.143]], "relaxed_in": "r²SCAN", "starting_structure": "a guess, made by putting other elements into another crystal's structure, and relaxing or resizing it with learned potentials"}, "values": {"plasma_frequency_eV": 3.82, "rms_fermi_velocity_1e5_m_per_s": 4.45, "resistivity_times_mean_free_path_1e-16_ohm_m2": 16.6, "lowest_plasma_frequency_eV": 3.65, "highest_plasma_frequency_eV": 4.14, "resistivity_times_mean_free_path_along_best_axis_1e-16_ohm_m2": 15.5, "resistivity_times_mean_free_path_along_worst_axis_1e-16_ohm_m2": 17.2}, "ground_state": {"method": "r²SCAN", "program": "dft", "energy_above_hull_meV_per_atom": 89, "magnetic_order": "antiferromagnetic"}, "notes_on_the_results": {"notes": ["The plasma frequency is 3.65 eV in the ab plane and 4.14 along c, with a root mean square of 3.82. On their own k-mesh, these sums have 0.48 states per eV and atom at the Fermi level.", "The resistivity times λ is 17.2 × 10⁻¹⁶ Ω m² in the ab plane and 15.5 along c, with a harmonic mean of 16.6."]}, "run_times": {"this_property": ["r²SCAN single point with band energies, 27 runs (24 atoms, 216 k-points, spin-polarised): from 30 s (bands at 30 k-points) to 3.4 min (bands at 561 k-points) on 16 vCPUs (AMD EPYC), summing to 60 min.", "BoltzTraP2, band interpolation and Boltzmann transport, 6 runs (24 atoms, 18 bands): from 3 s (30 irreducible k-points) to 42 s (2,280 irreducible k-points) on 4 vCPUs (Intel Xeon), summing to 75 s.", "BoltzTraP2, band interpolation and Boltzmann transport (24 atoms, 18 bands, 6,174 irreducible k-points): 3.2 min on 32 vCPUs (Intel Xeon).", "Together these used 18 vCPU-hours."]}}